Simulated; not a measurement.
{"formula": "Y3Pt4Si6", "space_group": "P2_1/m", "property": "Bader charges", "method": {"name": "r²SCAN, with Bader's analysis of the density", "program": "our DFT code", "known_error": "In our tests on over 100 crystals, our DFT code's and VASP's mean charges of an element differed by 0.01 e in the median, and by about 0.3 e at most, in perchlorates, where our DFT code's match a calculation with all the electrons."}, "notes": ["Sites are numbered by element in the order of the structure's list, and are given only where an element's atoms differ by 0.05 e or more.", "A Bader charge is not an oxidation state: in a salt it's usually smaller, and in an alloy it also counts how the atoms share the space.", "Our own script averages the atoms' charges, and gives any maximum of the density on a bond between two like atoms of a non-metal or metalloid to those atoms.", "Electrons between the atoms, as in an electride, count as an atom's unless the density has a maximum there.", "The values leave out spin–orbit coupling."], "structure": {"cell": {"a": 8.508, "b": 4.235, "c": 12.916, "beta": 99.54}, "sites": [["Y", "2e", 0.0701, 0.25, 0.3139], ["Y", "2e", 0.5864, 0.25, 0.3125], ["Y", "2e", 0.7657, 0.25, 0.0616], ["Pt", "2e", 0.1501, 0.25, 0.5874], ["Pt", "2e", 0.4693, 0.25, 0.876], ["Pt", "2e", 0.6461, 0.25, 0.5981], ["Pt", "2e", 0.9682, 0.25, 0.8757], ["Si", "2e", 0.1235, 0.25, 0.0698], ["Si", "2e", 0.1937, 0.25, 0.7759], ["Si", "2e", 0.3777, 0.25, 0.4979], ["Si", "2e", 0.4118, 0.25, 0.0695], ["Si", "2e", 0.696, 0.25, 0.7845], ["Si", "2e", 0.8727, 0.25, 0.5049]], "relaxed_in": "r²SCAN", "starting_structure": "a guess, made by putting other elements into another crystal's structure, and relaxing or resizing it with learned potentials"}, "values": {"mean_charges_e": {"Y": 1.76, "Pt": -2.17, "Si": 0.57}, "charges_of_unlike_sites_e": {"Y1": 1.79, "Y2": 1.8, "Y3": 1.69, "Pt1": -2.32, "Pt2": -2.05, "Pt3": -2.25, "Pt4": -2.05, "Si1": 0.44, "Si2": -0.12, "Si3": 1.02, "Si4": 0.44, "Si5": 0.65, "Si6": 0.97}, "mean_basin_volumes_Å3": {"Y": 14.8, "Pt": 25.1, "Si": 14.1}}, "ground_state": {"method": "r²SCAN", "program": "our DFT code", "energy_above_hull_meV_per_atom": 0, "magnetic_order": "none"}, "run_times": {"this_property": ["Our DFT code, r²SCAN single point with Bader charges (26 atoms, 192 k-points): 40 s on 16 vCPUs (Intel Xeon)."]}}